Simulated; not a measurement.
{"formula": "Ca5Pd6Sn6", "space_group": "Im-3m", "property": "plasma frequency and Fermi velocity", "method": {"name": "r²SCAN", "program": "The DFT code and BoltzTraP2 26.3.1", "known_error": "In our tests on 28 metals, its plasma frequencies missed the measured ones by 13% in the median and were mostly too high, most of all in the magnets Fe and FeSn, at 1.7 and 2.6 times the measured."}, "notes": ["BoltzTraP2 interpolated the bands from 161 irreducible k-points. The sums over the Fermi surface are at 300 K, without spin–orbit coupling. The plasma frequency is Drude's, unscreened. All electrons are taken to have one mean free path λ, which isn't calculated. Correlations that make electrons heavier are left out."], "values": {"plasma_frequency_eV": 4.0, "rms_fermi_velocity_1e5_m_per_s": 6.85, "resistivity_times_mean_free_path_1e-16_ohm_m2": 22.3}, "structure": {"cell": {"a": 9.199}, "sites": [["Ca", "2a", 0, 0, 0], ["Ca", "8c", 0.25, 0.25, 0.25], ["Pd", "12d", 0.25, 0, 0.5], ["Sn", "12e", 0.3403, 0, 0]], "relaxed_in": "r²SCAN", "starting_structure": "a guess, made by putting other elements into another crystal's structure, and relaxing or resizing it with learned potentials"}, "ground_state": {"method": "r²SCAN", "program": "dft", "energy_above_hull_meV_per_atom": 22, "magnetic_order": "none"}, "notes_on_the_results": {"notes": ["On their own k-mesh, these sums have 0.30 states per eV and atom at the Fermi level."]}, "run_times": {"this_property": ["r²SCAN single point with band energies (17 atoms, 5×5×5 k-mesh, bands at 16 k-points): 26 s on 4 vCPUs (Intel Xeon).", "r²SCAN single point with band energies, 6 runs (17 atoms, 5×5×5 k-mesh): from 14 s (bands at 34 k-points) to 89 s (bands at 320 k-points) on 16 vCPUs (Intel Xeon), summing to 4.5 min.", "BoltzTraP2, band interpolation and Boltzmann transport, 4 runs (17 atoms): from 5 s (4 bands, 16 irreducible k-points) to 8 s (5 bands, 161 irreducible k-points) on 4 vCPUs (AMD EPYC), summing to 23 s.", "Together these used 76 vCPU-minutes."]}}